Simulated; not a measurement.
{"series": "N at the Σ3 (110) twist boundary of bcc metals", "what_changes": "the host", "about": "These values are gathered from the members' own records, and the series may have further members that aren't given here. A pair of members is compared in the methods that have both. The methods disagree on it if two put it in opposite orders, each by more than any stated margin, and it's otherwise too close to tell if one is within that margin. Signs are counted likewise. A percentage is null where the mean size is within the margin. Agreement between methods doesn't show that they're right.", "quantities": [{"quantity": "segregation energy, in eV: the guest's lowest form at the boundary less its lowest in the bulk, so negative where it's bound", "methods_and_checks": ["r²SCAN relaxations, from a learned potential's search, with the other methods as single points on those structures, scaled to their own lattices. They're at 0 K, with one guest in a small periodic cell. In our tests on 14 cases in metals, twice the area moved the lowest segregation energy by 0.04 eV on average (6% of the mean size, and at most 0.20 eV), and the change in the work of separation by 0.05 eV on average (5% of the mean size, and at most 0.39 eV). Harder searches on other potentials found a form over 0.05 eV lower, in the bulk or at the boundary, in none of 40 random cases, and on the faces in 1 of 40. This sort missed its lab check, of segregation energies in metals. Differences between guests' enthalpies in one metal were off by 0.43 eV, or 139% of their measured size. The median of three of our higher-energy boundaries stood for a polycrystal. Ours is the lowest site's energy at 0 K, while a measurement is made hot, and averages over many sites."], "members": [{"member": "Mo", "r²SCAN": -1.38, "PBEsol": -1.35, "RPBE": -1.26}, {"member": "W", "r²SCAN": -1.71, "PBEsol": -1.67, "RPBE": -1.56}], "agreement": {"margin": 0.05, "all methods": {"on_each_member's_sign": {"agree": 2, "disagree": 0}, "on_each_pair's_order": {"agree": 1, "disagree": 0}}, "PBEsol against r²SCAN": {"on_each_member's_sign": {"agree": 2, "disagree": 0}, "on_each_pair's_order": {"agree": 1, "disagree": 0}, "mean_difference": 0.035, "mean_absolute_difference_as_percent_of_the_mean_size": 2.3, "mean_absolute_difference_in_changes_between_members_as_percent_of_their_mean_size": 3.0}, "RPBE against r²SCAN": {"on_each_member's_sign": {"agree": 2, "disagree": 0}, "on_each_pair's_order": {"agree": 1, "disagree": 0}, "mean_difference": 0.135, "mean_absolute_difference_as_percent_of_the_mean_size": 8.7, "mean_absolute_difference_in_changes_between_members_as_percent_of_their_mean_size": 9.1}}}, {"quantity": "change in the ideal work of separation, in eV for each guest, when the boundary is parted into two free faces, with the guest in its lowest form on or just under either face", "methods_and_checks": ["r²SCAN relaxations, from a learned potential's search, with the other methods as single points on those structures, scaled to their own lattices. They're at 0 K, with one guest in a small periodic cell. In our tests on 14 cases in metals, twice the area moved the lowest segregation energy by 0.04 eV on average (6% of the mean size, and at most 0.20 eV), and the change in the work of separation by 0.05 eV on average (5% of the mean size, and at most 0.39 eV). Harder searches on other potentials found a form over 0.05 eV lower, in the bulk or at the boundary, in none of 40 random cases, and on the faces in 1 of 40. This sort passed its lab check, of the sign of a guest's effect on cohesion in metals. Most of those measurements are loose, and the size of the change is unchecked."], "members": [{"member": "Mo", "r²SCAN": -1.11, "PBEsol": -0.98, "RPBE": -1.19}, {"member": "W", "r²SCAN": -1.78, "PBEsol": -1.57, "RPBE": -1.79}], "agreement": {"margin": 0.05, "all methods": {"on_each_member's_sign": {"agree": 2, "disagree": 0}, "on_each_pair's_order": {"agree": 1, "disagree": 0}}, "PBEsol against r²SCAN": {"on_each_member's_sign": {"agree": 2, "disagree": 0}, "on_each_pair's_order": {"agree": 1, "disagree": 0}, "mean_difference": 0.17, "mean_absolute_difference_as_percent_of_the_mean_size": 11.8, "mean_absolute_difference_in_changes_between_members_as_percent_of_their_mean_size": 11.9}, "RPBE against r²SCAN": {"on_each_member's_sign": {"agree": 2, "disagree": 0}, "on_each_pair's_order": {"agree": 1, "disagree": 0}, "mean_difference": -0.045, "mean_absolute_difference_as_percent_of_the_mean_size": 3.1, "mean_absolute_difference_in_changes_between_members_as_percent_of_their_mean_size": 10.4}}}]}